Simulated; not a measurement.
{"reaction": "Pt(CH3)3Cp + PH3 → Pt(CH3)2(PH2)Cp + CH4", "what": "Protolysis in the gas: the PH2 of PH3 takes the place of CH3 on Pt, and that leaves with its H.", "abbreviations": {"Cp": "cyclopentadienyl, C5H5"}, "about": "One reaction of two uncharged molecules in the gas. The first is a precursor for atomic layer or chemical vapour deposition, a fragment of one or the product of its earlier exchanges, and the other a co-reactant, etchant, by-product or radical that it may meet. Such reactions run where doses overlap, and are only analogues of those on a surface. The reaction was listed by rule, so the same pair may react faster in another way, and its molecules may never have been made. Each is taken as a monomer, though some, such as BH3 and many of Al's, dimerise. Formulas show which atoms are joined, and no multiple bonds.", "method": {"program": "PySCF 2.15.1, in Gaussian basis sets with density fitting. Elements beyond Kr have scalar-relativistic core potentials, and lighter ones no relativity.", "search": "The learned potential OrbMol-v2 searched each molecule's shapes, conformers and spins. It sought the path from random guesses with the bonds half made, and by drawing the free molecules together, and followed each saddle down on both sides. Isomers of one complex are taken to interconvert freely.", "structures": "The lowest few forms of each molecule and the lowest path's saddles were relaxed in ωB97X-D3(BJ), in def2-TZVP with def2-SVP on C and H. So were that path's intermediates, and the reactants' complex and the deepest one where the potential binds them by over 34 kJ/mol, in one whole spin. That functional also gave the harmonic vibrations (by finite differences), the dipoles, the Mayer bond orders and the Hirshfeld charges, whose free atoms are spherical, spin-restricted Hartree–Fock ones.", "energies": "Single points on those structures in def2-TZVPD, with no counterpoise correction. ωB97M-V is the main method, and each molecule has the spin that is lowest in it. Open shells are unrestricted, and so is a singlet saddle, pair's complex or molecule with a partly filled d shell, where ωB97X-D3(BJ) finds that lower. Those states were tested for stability only in that functional, from which the others start. The d⁰ molecules of Cr, Ru and Os were tested too, unless a doubt says otherwise, but are taken as open shells only where all four functionals prefer that by 8 kJ/mol or more, since exact exchange favours it. Other singlet molecules are restricted and untested. r²SCAN has no exact exchange, and usually puts barriers too low. Spin–orbit coupling is left out, but for the levels of free O, OH and halogen atoms, which are from separate first-order PBE0 runs in our DFT code.", "thermal_terms": "Ideal gases at 1 bar, of rigid rotors with unscaled harmonic vibrations, each in one conformer. The entropy of modes under about 100 cm⁻¹ is damped by Grimme's formula. All the methods share these terms.", "rates": "Transition-state theory from the free reactants over each saddle, with Eckart's tunnelling. That is in series with their meeting, as hard spheres 5 Å across, and with the products' parting, by detailed balance with such a meeting (or for a single product, with its falling apart at kT/h). They're forward rates, in the limit of high pressure, with any complex in a steady state. An error of 10 kJ/mol changes one eightfold at 300 °C. The shared entropies' error can be tenfold too, and isn't in the spread."}, "known_errors": ["Against measurements on small molecules, ωB97M-V missed three of our five marks. Its reaction enthalpies are off by 7 kJ/mol on average (8%) in 27 cases with no transition metal, which passed, and by 20 (24%) in 14 with one, which missed. Its 16 rates of abstraction are off threefold on average, which passed. Its 12 other rates are off twentyfold, and their changes between like cases by 106%, which missed. The worst are its only two of transition metals: Ti(NMe2)4 with NH3 is ten million times too slow, for no known reason, and Fe(CO)4 with H2, which changes spin, 20,000 times too fast. Its 20 activation energies are off by 7 kJ/mol (42%), which missed. In that order CCSD(T), which lacks that Ti case, is off by 6%, 16%, elevenfold, eightfold and 21%. Four more cases have no calculated rate. Nearly all the rates are of silanes and germanes, and none is of Mo, W, Ru, Rh or Ir, nor of an exchange between centres, a silylation, an addition to an oxo or a transfer of O.", "In 47 random cases with a rate, most of them small, a separate search from other random starts gave one over ten times higher in 1 (2%), by 300,000 times, and over ten times lower in 2.", "DFT refines only the potential's lowest saddle for a stage, unless that fails. "], "molecules": {"Pt(CH3)3Cp": {"spin": "singlet", "reacting_bonds": ["Pt–C 2.05 Å, order 0.94"], "charges_e": ["Pt +0.49"], "dipole_D": 1.34, "symmetry_number": 1}, "PH3": {"spin": "singlet", "reacting_bonds": ["H–P 1.42 Å, order 0.98"], "dipole_D": 0.72, "symmetry_number": 3}, "Pt(CH3)2(PH2)Cp": {"spin": "singlet", "reacting_bonds": ["Pt–P 2.30 Å, order 0.97"], "charges_e": ["Pt +0.44"], "dipole_D": 2.44, "symmetry_number": 1}, "CH4": {"spin": "singlet", "reacting_bonds": ["H–C 1.10 Å, order 1.00"], "dipole_D": 0.0, "symmetry_number": 12}}, "reaction_enthalpy_at_298_K_kJ_mol": {"ωB97M-V": -84.3, "PW6B95-D3(BJ)": -91.6, "PBE0-D3(BJ)": -91.7, "r²SCAN-D4": -90.8, "range": "7.4 kJ/mol, 8% of their mean size", "signs": "agree"}, "of_which_zero_point_kJ_mol": 6.6, "reaction_entropy_at_298_K_J_mol_K": -19.7, "ωB97M-V_reaction_free_energy_at_1_bar_kJ_mol": {"100 °C": -77.2, "200 °C": -75.7, "300 °C": -74.2, "400 °C": -72.8}, "paths": [{"whole_spin": "singlet", "tries": 160, "path": "The lowest found. A lower one may exist.", "stages": [{"saddle_between": "the reactants' complex and the products' complex, by descents on the potential, whose saddle is like this one", "imaginary_mode_cm-1": "1014i", "enthalpy_over_the_free_reactants_at_298_K_kJ_mol": {"ωB97M-V": 175.8, "PW6B95-D3(BJ)": 168.5, "PBE0-D3(BJ)": 145.5, "r²SCAN-D4": 139.0, "range": "36.8 kJ/mol, 23% of their mean size", "signs": "agree"}, "of_which_zero_point_kJ_mol": 0.0, "entropy_at_298_K_J_mol_K": -159.0, "parting": ["Pt–C 2.20 Å, order 0.62", "H–P 1.81 Å, order 0.40"], "forming": ["Pt–P 2.51 Å, order 0.56", "H–C 1.59 Å, order 0.28"], "other_bonds_between_the_two": ["Pt–H 1.67 Å, order 0.31"], "charge_on_the_first_reactants_atoms_e": 0.08, "structure_Å": "Pt 0.00 0.00 0.00; C 0.34 0.67 1.93; H 1.42 0.83 2.10; H -0.01 -0.10 2.63; H -0.19 1.61 2.16; C 0.42 1.90 -0.57; H 0.71 1.87 -1.63; H -0.50 2.49 -0.44; H 1.23 2.32 0.04; C 2.14 -0.49 -0.13; H 2.65 0.46 0.07; H 2.63 -0.94 -1.02; H 2.28 -1.18 0.71; C -2.96 -1.83 0.06; H -3.21 -2.89 0.12; C -2.23 -1.12 0.97; H -1.84 -1.50 1.92; C -2.06 0.27 0.47; H -2.16 1.10 1.17; C -2.88 0.30 -0.76; H -2.99 1.19 -1.39; C -3.38 -0.94 -1.01; H -3.96 -1.24 -1.89; P -0.43 -0.85 -2.33; H 0.82 -1.31 -2.84; H -0.82 -2.15 -1.93; H 0.96 -0.73 -1.17"}]}], "rates": {"°C": [100, 200, 300, 400], "log10_rate_constant_cm3_per_molecule_and_s": {"ωB97M-V": [-39.0, -33.7, -30.2, -27.7], "PW6B95-D3(BJ)": [-38.0, -32.9, -29.5, -27.1], "PBE0-D3(BJ)": [-34.8, -30.4, -27.5, -25.4], "r²SCAN-D4": [-33.9, -29.7, -26.9, -24.9], "range": [5.1, 4.0, 3.3, 2.8]}, "ωB97M-V_log10_chance_per_collision": [-29.6, -24.4, -20.9, -18.4], "ωB97M-V_limited_at_300_°C_by": "a saddle", "ωB97M-V_tunnelling_factor_at_the_highest_saddle": [2.1, 1.5, 1.3, 1.2]}, "run_times": ["search over shapes, conformers and spins, with the learned potential OrbMol-v2, 4 runs (4 to 23 atoms): 9 to 211 s each on 4 vCPUs (AMD EPYC, Intel Xeon).", "ωB97X-D3(BJ) relaxations and vibrations, and single points in four functionals, in PySCF, 2 runs (22 to 23 atoms): 1,538 to 3,205 s each on 8 vCPUs (AMD EPYC).", "ωB97X-D3(BJ) relaxations and vibrations, and single points in four functionals, in PySCF, 2 runs (4 to 5 atoms): 15 to 21 s each on 4 vCPUs (AMD EPYC).", "search for a reaction's path, with the learned potential OrbMol-v2, 2 runs (27 atoms): 1,364 to 1,764 s each on 16 vCPUs (AMD EPYC).", "ωB97X-D3(BJ) saddle search and vibrations, and single points in four functionals, in PySCF (27 atoms): 4,345 s on 8 vCPUs (AMD EPYC)."]}